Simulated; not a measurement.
{"material": "Fm-3m TiC(100) on R-3m NaScO₂(10-14)", "family": "metals on semiconductors and insulators", "design": {"substrate": "NaScO2", "film": "TiC", "fit": 1}, "method": "One abrupt interface between two stoichiometric slabs in vacuum, at 0 K, with the film strained to the substrate. Indices are on the axes of each space group's standard setting. Each crystal was relaxed beforehand in r²SCAN+rVV10 in VASP. The learned potential PET-MAD ranked its faces and endings, and with D3 chose the arrangement, and but for magnetic metals and some other magnets set the film's thinning and inner displacements and each slab's far face, which DFT holds as they are. r²SCAN+rVV10 in our DFT code (PAW, 480 eV, dipole correction) relaxed up to 6 Å on each side of the interface, and the same atoms of each slab alone, for up to three pairs of endings. The values are those of the pair with the highest work of separation less the cost of its two cuts, which is the potential's less what the bare slabs gain in DFT. Band edges are those of the unstrained bulk crystals in HSE06, plus any spin–orbit shift from r²SCAN in VASP, lined up by the atoms' potentials in each slab's middle, and followed to the interface along any field there.", "check_against_measurements": {"summary": "The barriers were compared with published measurements on 249 pairs, whatever face was measured and with a pair's two barriers related by its measured gap, and were 0.45 eV off for electrons and 0.53 for holes (root mean square), with the largest misses on wide gaps. Their differences between two substrates under one metal beat predicting none, though for electrons only narrowly without the gaps of over 5 eV, but those between two metals on one substrate didn't: they were 0.44 eV off against 0.38, though 70% of those measured at 0.2 eV or more had the right sign. The works were compared with those of 62 pairs, mostly from liquid drops on ceramics or glass and then raised by 28% (the median by which the solid metals' calculated surface energies exceed their liquids' measured surface tensions), and were 0.76 J/m² too high on average, most of all on nitrides, SiC and diamond, and their differences were worse than predicting none (1.04 against 0.54 J/m²). The dipole is unchecked. Where two metals' barriers were calculated to differ by 0.65 eV or more, the measured difference was typically a third of that, so a ranking of metals is the calculation's, and may not hold in real contacts. The 25 electron barriers that were calculated at 0.6 eV or less, with 1.5 eV or more for holes, were 0.5 eV too low on average. About a fifth of the library was added after this comparison: most of its magnets, ordered alloys and semimetals, every crystal of over 24 atoms, and those with Pr, Nd or a noble gas. Eleven electron barriers with those metals, seven of them Cr's, were then 0.77 eV off, or 0.43 without Cr on BN, which was 2.2 eV too low. Three more were stopped unfinished.", "properties": {"electron barrier": {"bar": "missed, with an error in a change of substrate of 0.63 eV, against a bar of 0.40 and 1.31 for predicting no change", "least_change_taken_as_resolved": "0.65 eV"}, "hole barrier": {"bar": "missed, with an error in a change of substrate of 0.80 eV, against a bar of 0.40 and 1.71 for predicting no change", "least_change_taken_as_resolved": "0.8 eV"}}, "failed": {"a barrier's change between two metals on one substrate": "an error of 0.44 eV, against a bar of 0.40 and 0.38 for predicting no change", "work of separation": "an error in a change of 1.04 J/m², against a bar of 0.45 and 0.54 for predicting no change"}}, "warnings": ["Nothing tests how far the two crystals would react in time, or whether this interface could be grown. Other faces, endings or oxygen contents can give very different values."], "caution": "Some of these results are doubtful; see the notes after them.", "substrate": {"formula": "NaScO2", "space_group": "R-3m", "lattice_lengths_A": [3.155, 3.155, 16.061], "face": "(10-14)", "cells_in_the_ending": 1, "outer_planes_before_relaxing": "NaScO₂, NaScO₂ at 2.4 Å", "on_the_relaxed_bare_face": "each element's outermost atom lies at a depth of 0.0 Å for Na, 0.0 Å for O and 0.2 Å for Sc", "hse06_gap_eV": 5.79, "r2scan_rvv10_gap_without_spin_orbit_coupling_eV": 4.54, "spin_orbit_coupling_included": false, "bare_ionisation_energy_eV": 5.99, "bare_electron_affinity_eV": 0.21}, "film": {"formula": "TiC", "space_group": "Fm-3m", "lattice_lengths_A": [4.326, 4.326, 4.326], "face": "(100)", "cells_in_the_ending": 1, "outer_planes_before_relaxing": "TiC, TiC at 2.2 Å", "on_the_relaxed_bare_face": "each element's outermost atom lies at a depth of 0.0 Å for C and 0.1 Å for Ti", "note": "The lattice lengths are the unstrained crystal's, and the bare levels the strained film's.", "bare_work_function_eV": 4.53}, "fit": "9 cells of TiC(100) on 4 of NaScO₂(10-14), with [01-1] along [4-40-1], in 81.7 Å² and 236 atoms; the film is strained by −0.2% and −2.8% in the plane and +0.9% along its normal", "values": {"electron_barrier_eV": 3.24, "hole_barrier_eV": 2.54, "work_of_separation_J_per_m2": 0.57, "shortest_distance_across_A": 2.03, "interface_dipole_eV": 1.08}, "standard_errors": {}, "definitions": {"electron_barrier_eV": "The substrate's conduction edge less the Fermi level.", "hole_barrier_eV": "The Fermi level less the substrate's valence edge.", "work_of_separation_J_per_m2": "The energy to part the interface into two relaxed slabs, with the film still strained.", "shortest_distance_across_A": "The shortest distance between an atom of the substrate and one of the film.", "interface_dipole_eV": "How far joining raises the film's levels against the substrate's, from where a common vacuum level puts them."}, "search": ["the learned potential PET-MAD, with D3's dispersion, relaxed 32 placings, and has a work of separation of 0.83 J/m² for this one", "NaScO₂ ends, before relaxing and in one cell of its face, in NaScO₂, NaScO₂ at 2.4 Å", "TiC ends, before relaxing and in one cell of its face, in TiC, TiC at 2.2 Å"], "other_endings": [], "bonding": "shortest distance across 2.03 Å (Ti–O, the film's atom first); contacts within 1.17 times their covalent radii and 0.7 Å of both atoms' shortest: Ti–O 1.2 per nm² at 2.03 Å, Ti–Na 4.9 per nm² at 3.00–3.36 Å, Ti–Sc 7.3 per nm² at 3.27–3.62 Å", "structure": {"cell_A": [[6.31, 6.476, 0.0], [-6.31, 6.476, 0.0], [0.0, 0.0, 43.2]], "symbols": "O Na Sc O O Na Sc O O Na Sc O O Na Sc O O Na Sc O O Na Sc O O Na Sc O O Na Sc O O Na Sc O O Na Sc O O Na Sc O O Na Sc O O Na Sc O O Na Sc O O Na Sc O O Na Sc O O Na Sc O O Na Sc O O Na Sc O O Na Sc O O Na Sc O O Na Sc O O Na Sc O O Na Sc O O Na Sc O O Na Sc O O Na Sc O O Na Sc O O Na Sc O O Na Sc O O Na Sc O O Na Sc O Ti C Ti C Ti C Ti C Ti C Ti C Ti C Ti C Ti C Ti C Ti C Ti C Ti C Ti C Ti C Ti C Ti C Ti C Ti C Ti C Ti C Ti C Ti C Ti C Ti C Ti C Ti C Ti C Ti C Ti C Ti C Ti C Ti C Ti C Ti C Ti C Ti C Ti C Ti C Ti C Ti C Ti C Ti C Ti C Ti C Ti C Ti C Ti C Ti C Ti C Ti C Ti C Ti C Ti C", "substrate_atoms": 128, "positions_from_the_learned_potential_A": [[-0.0, 10.53, 6.82], [-1.58, 8.69, 6.78], [4.73, 5.35, 7.01], [-3.15, 6.83, 7.04], [4.73, 5.54, 9.04], [-0.0, 10.19, 9.17], [-0.0, 7.0, 9.13], [-1.58, 8.39, 9.29], [-0.0, 7.07, 11.28], [4.73, 5.27, 11.4], [-1.58, 8.5, 11.4], [3.16, 3.46, 11.53], [-1.58, 8.61, 13.53], [0.0, 6.8, 13.66], [0.0, 10.04, 13.66], [4.73, 4.99, 13.79], [-0.0, 10.15, 15.79], [-1.58, 8.34, 15.92], [4.73, 5.1, 15.92], [-3.16, 6.53, 16.05], [4.73, 5.21, 18.05], [-0.0, 9.87, 18.18], [0.0, 6.65, 18.17], [-1.58, 8.05, 18.3], [-0.0, 6.76, 20.27], [4.71, 4.94, 20.42], [-1.57, 8.15, 20.45], [-3.15, 9.55, 20.53], [-1.53, 8.29, 22.51], [-3.16, 6.48, 22.78], [-0.06, 9.73, 22.64], [-1.62, 11.08, 22.69], [3.15, 4.05, 6.82], [1.58, 2.21, 6.78], [1.58, 5.35, 7.01], [0.0, 0.35, 7.04], [1.58, 5.54, 9.04], [3.15, 3.71, 9.17], [-3.16, 7.0, 9.13], [1.58, 1.92, 9.29], [-3.16, 7.07, 11.28], [1.58, 5.27, 11.4], [1.58, 2.03, 11.4], [0.0, 3.46, 11.53], [1.58, 2.13, 13.53], [-3.16, 6.8, 13.66], [3.16, 3.56, 13.66], [1.58, 4.99, 13.79], [3.16, 3.67, 15.79], [1.58, 1.86, 15.92], [1.58, 5.1, 15.92], [0.0, 0.06, 16.05], [1.58, 5.21, 18.05], [3.15, 3.39, 18.18], [-3.15, 6.63, 18.18], [-4.73, 8.05, 18.31], [-3.16, 6.72, 20.32], [1.58, 4.96, 20.37], [1.58, 1.67, 20.45], [0.0, 3.09, 20.54], [1.57, 1.82, 22.58], [-6.31, 6.48, 22.77], [3.13, 3.29, 22.59], [1.59, 4.62, 22.55], [-3.16, 4.05, 6.82], [1.58, 8.69, 6.78], [-4.73, 5.35, 7.01], [0.0, 6.83, 7.04], [-4.73, 5.54, 9.04], [-3.16, 3.71, 9.17], [3.15, 7.0, 9.13], [1.58, 8.39, 9.29], [3.16, 7.07, 11.28], [-4.73, 5.27, 11.4], [1.58, 8.5, 11.4], [0.0, 9.93, 11.53], [1.58, 8.61, 13.53], [3.16, 6.8, 13.66], [-3.16, 3.56, 13.66], [-4.73, 4.99, 13.79], [-3.16, 3.67, 15.79], [1.58, 8.34, 15.92], [-4.73, 5.1, 15.92], [0.0, 6.53, 16.05], [-4.73, 5.21, 18.05], [-3.15, 3.4, 18.18], [3.15, 6.65, 18.17], [1.58, 8.07, 18.28], [3.16, 6.77, 20.26], [-4.73, 4.93, 20.4], [1.58, 8.16, 20.45], [0.01, 9.63, 20.57], [1.59, 8.3, 22.45], [-0.01, 6.45, 22.78], [-3.11, 3.25, 22.66], [1.56, 10.99, 23.2], [-0.0, 4.05, 6.82], [-1.58, 2.21, 6.78], [-1.58, 5.35, 7.01], [3.16, 6.83, 7.04], [-1.58, 5.54, 9.04], [-0.0, 3.71, 9.17], [-0.0, 0.52, 9.13], [-1.58, 1.92, 9.29], [-0.0, 0.6, 11.28], [-1.58, 5.27, 11.4], [-1.58, 2.03, 11.4], [-3.16, 3.46, 11.53], [-1.58, 2.13, 13.53], [-0.0, 0.33, 13.66], [0.0, 3.56, 13.66], [-1.58, 4.99, 13.79], [-0.0, 3.67, 15.79], [-1.58, 1.86, 15.92], [-1.58, 5.1, 15.92], [3.16, 6.53, 16.05], [-1.58, 5.21, 18.05], [0.0, 3.39, 18.18], [-0.0, 0.16, 18.18], [4.74, 8.06, 18.3], [0.01, 0.25, 20.31], [-1.55, 4.94, 20.44], [-1.58, 1.68, 20.45], [3.15, 9.65, 20.59], [-1.62, 1.81, 22.5], [3.17, 6.44, 22.77], [0.04, 3.29, 22.6], [-1.51, 4.6, 22.78], [-0.61, 10.84, 36.31], [3.59, 4.36, 36.42], [3.59, 4.37, 34.2], [-0.62, 10.84, 34.22], [-0.61, 10.84, 32.04], [3.59, 4.36, 32.05], [3.59, 4.36, 29.88], [-0.62, 10.84, 29.87], [-0.58, 10.83, 27.7], [3.59, 4.36, 27.68], [3.61, 4.38, 25.61], [-0.6, 10.83, 25.51], [-4.82, 6.52, 36.31], [5.7, 6.52, 36.42], [5.7, 6.52, 34.2], [-4.82, 6.52, 34.22], [-4.82, 6.52, 32.04], [5.7, 6.52, 32.05], [5.7, 6.52, 29.88], [-4.82, 6.52, 29.87], [-4.82, 6.5, 27.7], [5.7, 6.52, 27.7], [5.69, 6.53, 25.67], [-4.82, 6.53, 25.5], [-2.72, 8.68, 36.31], [1.49, 2.21, 36.42], [1.49, 2.21, 34.2], [-2.72, 8.68, 34.22], [-2.72, 8.68, 32.04], [1.49, 2.21, 32.05], [1.49, 2.21, 29.87], [-2.72, 8.68, 29.87], [-2.73, 8.69, 27.71], [1.49, 2.21, 27.67], [1.49, 2.2, 25.55], [-2.72, 8.69, 25.47], [1.49, 8.68, 36.31], [-0.61, 8.68, 36.42], [-0.61, 8.68, 34.2], [1.49, 8.68, 34.22], [1.49, 8.68, 32.04], [-0.61, 8.68, 32.05], [-0.61, 8.69, 29.88], [1.49, 8.68, 29.87], [1.49, 8.71, 27.71], [-0.62, 8.68, 27.69], [-0.62, 8.67, 25.63], [1.49, 8.68, 25.48], [-2.72, 4.36, 36.31], [1.49, 10.84, 36.42], [1.49, 10.84, 34.2], [-2.72, 4.36, 34.22], [-2.72, 4.36, 32.04], [1.49, 10.84, 32.05], [1.49, 10.84, 29.87], [-2.72, 4.36, 29.87], [-2.75, 4.36, 27.69], [1.49, 10.84, 27.7], [1.5, 10.87, 25.28], [-2.73, 4.35, 25.52], [-0.61, 6.52, 36.31], [-2.72, 6.52, 36.42], [-2.72, 6.52, 34.2], [-0.62, 6.52, 34.22], [-0.61, 6.52, 32.04], [-2.72, 6.52, 32.05], [-2.72, 6.52, 29.88], [-0.62, 6.52, 29.87], [-0.61, 6.52, 27.72], [-2.72, 6.53, 27.7], [-2.71, 6.53, 25.68], [-0.62, 6.53, 25.52], [3.59, 6.52, 36.31], [1.49, 6.52, 36.42], [1.49, 6.52, 34.2], [3.59, 6.52, 34.22], [3.59, 6.52, 32.04], [1.49, 6.52, 32.05], [1.49, 6.52, 29.88], [3.59, 6.52, 29.87], [3.59, 6.52, 27.73], [1.49, 6.52, 27.7], [1.49, 6.52, 25.64], [3.59, 6.52, 25.53], [-0.61, 2.21, 36.31], [3.59, 8.68, 36.42], [3.59, 8.68, 34.2], [-0.62, 2.2, 34.22], [-0.61, 2.21, 32.04], [3.59, 8.68, 32.05], [3.59, 8.69, 29.88], [-0.61, 2.21, 29.87], [-0.6, 2.22, 27.71], [3.59, 8.68, 27.69], [3.59, 8.66, 25.65], [-0.61, 2.21, 25.47], [1.49, 4.36, 36.31], [-0.61, 4.36, 36.42], [-0.61, 4.37, 34.2], [1.49, 4.36, 34.22], [1.49, 4.36, 32.04], [-0.61, 4.36, 32.05], [-0.62, 4.36, 29.87], [1.49, 4.36, 29.87], [1.48, 4.35, 27.7], [-0.62, 4.36, 27.68], [-0.64, 4.38, 25.57], [1.48, 4.36, 25.5]], "relaxed_positions_A": [[-0.0, 10.53, 6.82], [-1.58, 8.69, 6.78], [4.73, 5.35, 7.01], [-3.15, 6.83, 7.04], [4.73, 5.54, 9.04], [-0.0, 10.19, 9.17], [-0.0, 7.0, 9.13], [-1.58, 8.39, 9.29], [0.0, 7.07, 11.28], [4.73, 5.27, 11.4], [-1.58, 8.5, 11.4], [3.16, 3.46, 11.53], [-1.58, 8.61, 13.53], [0.0, 6.8, 13.66], [0.0, 10.04, 13.66], [4.73, 4.99, 13.79], [0.0, 10.15, 15.79], [-1.58, 8.34, 15.92], [4.73, 5.1, 15.92], [-3.16, 6.53, 16.05], [4.73, 5.21, 18.05], [-0.0, 9.87, 18.18], [0.0, 6.64, 18.17], [-1.58, 8.05, 18.31], [-0.0, 6.75, 20.28], [4.7, 4.93, 20.42], [-1.57, 8.14, 20.44], [-3.16, 9.55, 20.54], [-1.54, 8.28, 22.54], [-3.15, 6.47, 22.77], [-0.06, 9.71, 22.64], [-1.62, 11.06, 22.71], [3.15, 4.05, 6.82], [1.58, 2.21, 6.78], [1.58, 5.35, 7.01], [0.0, 0.35, 7.04], [1.58, 5.54, 9.04], [3.15, 3.71, 9.17], [-3.16, 7.0, 9.13], [1.58, 1.92, 9.29], [-3.16, 7.07, 11.28], [1.58, 5.27, 11.4], [1.58, 2.03, 11.4], [0.0, 3.46, 11.53], [1.58, 2.13, 13.53], [-3.16, 6.8, 13.66], [3.16, 3.56, 13.66], [1.58, 4.99, 13.79], [3.16, 3.67, 15.79], [1.58, 1.86, 15.92], [1.58, 5.1, 15.92], [0.0, 0.06, 16.05], [1.58, 5.21, 18.05], [3.15, 3.39, 18.18], [-3.15, 6.63, 18.18], [-4.73, 8.04, 18.32], [-3.16, 6.72, 20.32], [1.58, 4.94, 20.38], [1.57, 1.66, 20.45], [-0.0, 3.08, 20.54], [1.57, 1.81, 22.57], [-6.31, 6.46, 22.77], [3.13, 3.28, 22.59], [1.58, 4.6, 22.6], [-3.16, 4.05, 6.82], [1.58, 8.69, 6.78], [-4.73, 5.35, 7.01], [0.0, 6.83, 7.04], [-4.73, 5.54, 9.04], [-3.16, 3.71, 9.17], [3.15, 7.0, 9.13], [1.58, 8.39, 9.29], [3.16, 7.07, 11.28], [-4.73, 5.27, 11.4], [1.58, 8.5, 11.4], [0.0, 9.93, 11.53], [1.58, 8.61, 13.53], [3.16, 6.8, 13.66], [-3.16, 3.56, 13.66], [-4.73, 4.99, 13.79], [-3.16, 3.67, 15.79], [1.58, 8.34, 15.92], [-4.73, 5.1, 15.92], [0.0, 6.53, 16.05], [-4.73, 5.21, 18.05], [-3.15, 3.39, 18.18], [3.15, 6.65, 18.17], [1.58, 8.06, 18.29], [3.16, 6.75, 20.28], [-4.74, 4.92, 20.37], [1.58, 8.15, 20.46], [0.0, 9.63, 20.58], [1.58, 8.3, 22.47], [-0.02, 6.43, 22.79], [-3.11, 3.24, 22.65], [1.55, 10.96, 23.28], [-0.0, 4.05, 6.82], [-1.58, 2.21, 6.78], [-1.58, 5.35, 7.01], [3.16, 6.83, 7.04], [-1.58, 5.54, 9.04], [-0.0, 3.71, 9.17], [-0.0, 0.52, 9.13], [-1.58, 1.92, 9.29], [0.0, 0.6, 11.28], [-1.58, 5.27, 11.4], [-1.58, 2.03, 11.4], [-3.16, 3.46, 11.53], [-1.58, 2.13, 13.53], [0.0, 0.33, 13.66], [0.0, 3.56, 13.66], [-1.58, 4.99, 13.79], [0.0, 3.67, 15.79], [-1.58, 1.86, 15.92], [-1.58, 5.1, 15.92], [3.16, 6.53, 16.05], [-1.58, 5.21, 18.05], [-0.0, 3.39, 18.18], [-0.01, 0.16, 18.18], [4.74, 8.06, 18.31], [0.0, 0.24, 20.32], [-1.55, 4.93, 20.42], [-1.58, 1.66, 20.45], [3.15, 9.64, 20.59], [-1.63, 1.81, 22.53], [3.16, 6.43, 22.79], [0.02, 3.28, 22.6], [-1.54, 4.59, 22.75], [-0.61, 10.84, 36.39], [3.6, 4.36, 36.5], [3.6, 4.36, 34.29], [-0.61, 10.84, 34.31], [-0.61, 10.84, 32.13], [3.6, 4.36, 32.14], [3.61, 4.36, 29.96], [-0.61, 10.84, 29.95], [-0.58, 10.83, 27.78], [3.6, 4.36, 27.78], [3.62, 4.37, 25.68], [-0.6, 10.82, 25.56], [-4.81, 6.52, 36.39], [5.7, 6.52, 36.5], [5.7, 6.52, 34.29], [-4.81, 6.52, 34.31], [-4.81, 6.52, 32.13], [5.7, 6.52, 32.14], [5.7, 6.52, 29.97], [-4.81, 6.52, 29.95], [-4.81, 6.5, 27.79], [5.71, 6.51, 27.78], [5.7, 6.53, 25.73], [-4.81, 6.54, 25.55], [-2.71, 8.68, 36.39], [1.5, 2.2, 36.5], [1.5, 2.2, 34.29], [-2.71, 8.68, 34.31], [-2.71, 8.68, 32.13], [1.5, 2.2, 32.14], [1.5, 2.2, 29.95], [-2.71, 8.68, 29.95], [-2.72, 8.69, 27.8], [1.5, 2.21, 27.77], [1.5, 2.2, 25.64], [-2.71, 8.68, 25.56], [1.5, 8.68, 36.39], [-0.61, 8.68, 36.5], [-0.61, 8.68, 34.29], [1.5, 8.68, 34.31], [1.5, 8.68, 32.13], [-0.61, 8.68, 32.14], [-0.61, 8.68, 29.96], [1.5, 8.68, 29.95], [1.5, 8.7, 27.79], [-0.6, 8.69, 27.77], [-0.61, 8.66, 25.7], [1.5, 8.66, 25.53], [-2.71, 4.36, 36.39], [1.5, 10.84, 36.5], [1.5, 10.84, 34.29], [-2.71, 4.36, 34.31], [-2.71, 4.36, 32.13], [1.5, 10.84, 32.14], [1.5, 10.84, 29.95], [-2.71, 4.36, 29.95], [-2.74, 4.36, 27.78], [1.5, 10.83, 27.8], [1.51, 10.86, 25.32], [-2.71, 4.34, 25.57], [-0.61, 6.52, 36.39], [-2.71, 6.52, 36.5], [-2.71, 6.52, 34.29], [-0.61, 6.52, 34.31], [-0.61, 6.52, 32.13], [-2.71, 6.52, 32.14], [-2.71, 6.52, 29.97], [-0.61, 6.52, 29.95], [-0.6, 6.52, 27.81], [-2.72, 6.51, 27.77], [-2.71, 6.53, 25.73], [-0.61, 6.52, 25.6], [3.6, 6.52, 36.39], [1.5, 6.52, 36.5], [1.5, 6.52, 34.29], [3.6, 6.52, 34.31], [3.6, 6.52, 32.13], [1.5, 6.52, 32.14], [1.5, 6.52, 29.96], [3.6, 6.52, 29.95], [3.6, 6.52, 27.81], [1.5, 6.52, 27.78], [1.5, 6.52, 25.71], [3.6, 6.52, 25.6], [-0.61, 2.2, 36.39], [3.6, 8.68, 36.5], [3.6, 8.68, 34.29], [-0.61, 2.2, 34.31], [-0.61, 2.2, 32.13], [3.6, 8.68, 32.14], [3.6, 8.68, 29.96], [-0.61, 2.2, 29.95], [-0.6, 2.21, 27.8], [3.59, 8.68, 27.77], [3.61, 8.66, 25.71], [-0.6, 2.21, 25.57], [1.5, 4.36, 36.39], [-0.61, 4.36, 36.5], [-0.61, 4.36, 34.29], [1.5, 4.36, 34.31], [1.5, 4.36, 32.13], [-0.61, 4.36, 32.14], [-0.61, 4.36, 29.95], [1.5, 4.36, 29.95], [1.5, 4.35, 27.8], [-0.61, 4.36, 27.77], [-0.63, 4.37, 25.66], [1.5, 4.36, 25.57]], "largest_force_eV_per_A": 0.056}, "notes_on_the_results": {"known_limit": "Against measurements of liquid metals on crystals with a gap, this method's works of separation did worse than predicting no change. They are those of ideal, clean faces, and can be many times the measured ones, above all on diamond, SiC and nitrides. Our DFT code often warns that a k-mesh, which is shifted off Γ, lacks the crystal's symmetry. For 107 bulk crystals with that warning, the HSE06 gaps were within 0.1 eV of VASP's. Its effect on the slabs is untested. "}, "run_times": ["structure search with the learned potential PET-MAD and D3 (236 atoms): 181 s on 16 vCPUs (AMD EPYC).", "r²SCAN+rVV10 potentials and edges of a bulk crystal in our DFT code (4 atoms): 4 s on 16 vCPUs (AMD EPYC).", "HSE06 band edges of a bulk crystal in our DFT code (4 atoms): 6 s on 16 vCPUs (AMD EPYC).", "r²SCAN+rVV10 relaxation of a slab in our DFT code, 3 runs (108 to 236 atoms): 57 to 561 s each on 16 vCPUs (Intel Xeon).", "r²SCAN+rVV10 single point of a slab in our DFT code (236 atoms): 341 s on 60 vCPUs (Intel Xeon).", "r²SCAN+rVV10 single point of a slab in our DFT code, 2 runs (108 to 128 atoms): 63 to 170 s each on 16 vCPUs (Intel Xeon)."]}